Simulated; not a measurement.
{"subject": "Segregation of H as an interstitial, at charge -1, to the (-111) twin boundary of HfO2 (monoclinic)", "series": ["Guests as interstitials at the (-111) twin boundary of HfO2 (monoclinic), in which the guest or its charge changes", "H as an interstitial, at charge -1, at the grain boundaries of HfO2 (monoclinic), in which the boundary changes"], "method": "Plane-wave PAW r²SCAN, at a cutoff of 540 eV, with no spin–orbit coupling, zero-point energy or entropy. The periodic cell has 360 sites and one guest for every 1.32 nm² of the boundary, 11.9 Å from its images. Its size is fixed, and its second boundary is 17.0 Å away. The learned potential PET-MAD proposed forms at the boundary from 116 starts, and another from 250 more. r²SCAN relaxed 23 of those forms, mostly the likeliest to be lowest, and then 3 distortions of its lowest. The perfect crystal, in a cell of 240 sites, was searched likewise. One of the forms at the boundary came instead from our search for this guest's hops. Throughout, the perfect crystal included, the guest is an added atom. It may prefer another sort of site, which isn't compared here. A guest beside a vacancy wasn't tried, and a large one may lie lower there. Relaxations ran to 0.015 eV/Å, looser than the program's default, on 2 k-points with a Gaussian smearing of 0.01 eV. Each energy is a single point, with a search for lower electronic states, extrapolated to no smearing. The other cells' meshes are about as dense. The other methods are such single points on r²SCAN's lowest structures, scaled to their own volume of HfO2: HSE06 (510 eV, lengths × 1), DD-PBE0 (510 eV, lengths × 1.001) and PBEsol (510 eV, lengths × 0.9974). DD-PBE0 is the dielectric-dependent hybrid, with 22.0% of exact exchange, from r²SCAN's ε∞ of the crystal. The hybrids' search is the program's lighter one, without its test of stability. The cell's charge is fixed, on a uniform background. No energy or level is corrected for its images, whose effect only partly cancels between sites, and the boundary has no space charge of its own. Levels are one-electron energies, averaged over the k-points and counted from the perfect crystal's valence edge in the same method. Up to four near the gap are listed, if they lie in it or have a fifth of their weight near the guest. Neighbours are an element's atoms up to 1.25 times as far as its nearest. A segregation energy is a form's energy less that of the guest's lowest form in the perfect crystal, so a negative one means that the boundary binds it. For that, the perfect crystal's form was copied to places in the middle of a grain of the same cell and relaxed there, and their mean is the zero. The other methods take one copy, and are corrected by how far that lies from the mean in r²SCAN. Whether the guest would dissolve or precipitate isn't tested.", "known_errors": "In our tests on 5 cases in oxides, twice the area moved the lowest segregation energy by 0.07 eV on average (12% of the mean size, and at most 0.29 eV). Harder searches on other potentials found a form over 0.05 eV lower, in the bulk or at the boundary, in none of 12 random cases.", "lab_check": "Our segregation energies in oxides have no lab check, as we found no usable measurement.", "clean_boundary": {"method": "r²SCAN", "crystal": "monoclinic", "disorientation_deg": 105.09, "energy_J_m2": 0.937, "excess_volume_A": -0.03, "work_of_separation_J_m2": 1.58, "roomiest_hole_radius_A": 2.1, "roomiest_hole_radius_in_the_bulk_A": 2.03, "repeat_in_coincidence_cells": 1, "found_by": "A search of 1,698 trials on interatomic potentials, ranked by the learned PET-MAD, varied the grains' slide, the boundary's number of atoms and its repeat, at the crystal's composition. r²SCAN relaxed the lowest candidates, and this is the lowest of those that ended soundly, or the simplest that ties with it.", "electron's_potential_in_the_upper_grain_over_the_lower_eV": 0.12}, "gap_of_the_perfect_crystal_eV": {"r²SCAN": 4.59, "HSE06": 5.68, "DD-PBE0": 6.15, "PBEsol": 4.0}, "doubts": ["Some of these results are doubtful; see the notes after them."], "in_the_perfect_crystal": [{"form": "interstitial", "r²SCAN": {"nearest_site_of_the_clean_cell_A": 1.79, "guest_to_neighbours_A": {"Hf": [1.98, 1.99], "O": [2.15, 2.17, 2.17, 2.24, 2.62]}, "guest_Voronoi_volume_A3": 9.7, "largest_move_of_the_host_A": 0.37, "guest_Bader_charge_e": -0.53, "levels": [{"eV": 1.09, "filling": 1.0, "share_on_the_guest": 0.36, "share_within_3.2_A": 0.86}]}}], "in_a_grains_middle": [{"form": "interstitial", "r²SCAN": {"nearest_site_of_the_clean_cell_A": 1.76, "guest_to_neighbours_A": {"Hf": [1.97, 1.99], "O": [2.14, 2.17, 2.18, 2.24, 2.65]}, "guest_Voronoi_volume_A3": 9.8, "largest_move_of_the_host_A": 0.39, "guest_Bader_charge_e": -0.53, "levels": [{"eV": 0.11, "filling": 1.0, "share_on_the_guest": 0.0, "share_within_3.2_A": 0.0}, {"eV": 0.15, "filling": 1.0, "share_on_the_guest": 0.0, "share_within_3.2_A": 0.0}, {"eV": 1.2, "filling": 1.0, "share_on_the_guest": 0.37, "share_within_3.2_A": 0.86}], "copies_from_their_mean_eV": [-0.03, -0.03, 0.03, 0.03]}, "HSE06": {"levels": [{"eV": 0.14, "filling": 1.0, "share_on_the_guest": 0.0, "share_within_3.2_A": 0.0}, {"eV": 1.4, "filling": 1.0, "share_on_the_guest": 0.39, "share_within_3.2_A": 0.87}]}}], "at_the_boundary": [{"form": "interstitial, 0.5 Å from the plane", "such_places_per_nm2": 2.28, "r²SCAN": {"nearest_site_of_the_clean_cell_A": 2.02, "guest_to_neighbours_A": {"Hf": [2.06, 2.11, 2.19], "O": [2.3, 2.35, 2.38, 2.41, 2.48, 2.53, 2.78]}, "guest_Voronoi_volume_A3": 10.5, "largest_move_of_the_host_A": 0.63, "guest_Bader_charge_e": -0.59, "levels": [{"eV": 0.12, "filling": 1.0, "share_on_the_guest": 0.0, "share_within_3.2_A": 0.14}, {"eV": 0.19, "filling": 1.0, "share_on_the_guest": 0.0, "share_within_3.2_A": 0.08}, {"eV": 0.24, "filling": 1.0, "share_on_the_guest": 0.0, "share_within_3.2_A": 0.1}, {"eV": 0.49, "filling": 1.0, "share_on_the_guest": 0.26, "share_within_3.2_A": 0.73}], "segregation_energy_eV": -1.69}, "HSE06": {"levels": [{"eV": 0.12, "filling": 1.0, "share_on_the_guest": 0.0, "share_within_3.2_A": 0.15}, {"eV": 0.19, "filling": 1.0, "share_on_the_guest": 0.0, "share_within_3.2_A": 0.07}, {"eV": 0.24, "filling": 1.0, "share_on_the_guest": 0.0, "share_within_3.2_A": 0.1}, {"eV": 0.64, "filling": 1.0, "share_on_the_guest": 0.31, "share_within_3.2_A": 0.77}]}}, {"form": "near a site of O, whose atom it has pushed into a hole, 2.4 Å from the plane", "such_places_per_nm2": 2.28, "r²SCAN": {"site_without_the_guest": {"neighbours": "3 Hf at a mean 2.13 Å and 8 O at a mean 2.84 Å", "Voronoi_volume_A3": 13.9}, "guest_to_the_pushed_atom_A": 2.4, "guest_off_that_site_A": 0.67, "guest_to_neighbours_A": {"Hf": [2.09, 2.15, 2.18], "O": [2.39, 2.4, 2.45, 2.51, 2.62, 2.74, 2.89, 2.98]}, "guest_Voronoi_volume_A3": 11.7, "largest_move_of_the_host_but_for_the_pushed_atom_A": 0.6, "guest_Bader_charge_e": -0.62, "levels": [{"eV": 0.14, "filling": 1.0, "share_on_the_guest": 0.03, "share_within_3.2_A": 0.17}, {"eV": 0.18, "filling": 1.0, "share_on_the_guest": 0.01, "share_within_3.2_A": 0.09}, {"eV": 0.27, "filling": 1.0, "share_on_the_guest": 0.01, "share_within_3.2_A": 0.23}, {"eV": 0.47, "filling": 1.0, "share_on_the_guest": 0.11, "share_within_3.2_A": 0.57}], "segregation_energy_eV": -1.16}}, {"form": "interstitial, 2.3 Å from the plane", "such_places_per_nm2": 2.28, "r²SCAN": {"nearest_site_of_the_clean_cell_A": 1.53, "guest_to_neighbours_A": {"Hf": [2.0, 2.12, 2.23], "O": [2.24, 2.3, 2.46, 2.47, 2.54, 2.59, 2.73]}, "guest_Voronoi_volume_A3": 10.5, "largest_move_of_the_host_A": 0.78, "guest_Bader_charge_e": -0.58, "levels": [{"eV": 0.16, "filling": 1.0, "share_on_the_guest": 0.0, "share_within_3.2_A": 0.06}, {"eV": 0.22, "filling": 1.0, "share_on_the_guest": 0.0, "share_within_3.2_A": 0.05}, {"eV": 0.55, "filling": 1.0, "share_on_the_guest": 0.27, "share_within_3.2_A": 0.76}], "segregation_energy_eV": -0.72}}, {"form": "interstitial, 3.5 Å from the plane", "such_places_per_nm2": 2.28, "r²SCAN": {"nearest_site_of_the_clean_cell_A": 1.79, "guest_to_neighbours_A": {"Hf": [1.93, 2.04], "O": [2.15, 2.2, 2.23, 2.26, 2.62, 2.63]}, "guest_Voronoi_volume_A3": 9.9, "largest_move_of_the_host_A": 0.38, "guest_Bader_charge_e": -0.53, "levels": [{"eV": 0.16, "filling": 1.0, "share_on_the_guest": 0.0, "share_within_3.2_A": 0.03}, {"eV": 0.2, "filling": 1.0, "share_on_the_guest": 0.0, "share_within_3.2_A": 0.03}, {"eV": 0.24, "filling": 1.0, "share_on_the_guest": 0.0, "share_within_3.2_A": 0.05}, {"eV": 1.2, "filling": 1.0, "share_on_the_guest": 0.36, "share_within_3.2_A": 0.85}], "segregation_energy_eV": -0.15}}, {"form": "interstitial, 4.4 Å from the plane", "such_places_per_nm2": 2.28, "r²SCAN": {"nearest_site_of_the_clean_cell_A": 1.71, "guest_to_neighbours_A": {"Hf": [1.95, 2.01], "O": [2.15, 2.21, 2.22, 2.23, 2.68]}, "guest_Voronoi_volume_A3": 10.2, "largest_move_of_the_host_A": 0.46, "guest_Bader_charge_e": -0.54, "levels": [{"eV": 0.12, "filling": 1.0, "share_on_the_guest": 0.0, "share_within_3.2_A": 0.02}, {"eV": 0.17, "filling": 1.0, "share_on_the_guest": 0.0, "share_within_3.2_A": 0.02}, {"eV": 1.16, "filling": 1.0, "share_on_the_guest": 0.37, "share_within_3.2_A": 0.86}], "segregation_energy_eV": -0.09}}], "lowest_form": {"segregation_energy_eV": {"r²SCAN": -1.69, "HSE06": -1.73, "DD-PBE0": -1.72, "PBEsol": -1.54}, "agreement": "The methods agree on the sign. In r²SCAN, HSE06, DD-PBE0 and PBEsol the boundary binds the guest. They span 0.19 eV, or 11% of the largest."}, "structure": {"about": "The lowest form at the boundary, relaxed in r²SCAN, in Å, from the guest outwards. The boundary is normal to z.", "cell": [[10.233, -6.527, 0.0], [9.952, 6.527, 0.0], [3.035, 1.275, 31.442]], "atoms": "H 0.00 0.00 0.00; Hf -0.31 0.85 -1.86; Hf 1.38 1.20 1.04; Hf -0.19 -1.64 1.43; O 1.72 -0.88 1.26; O -1.64 -0.70 -1.54; O -0.64 2.22 0.56; O -0.11 0.40 2.37; O 1.51 1.61 -1.13; O 0.20 -2.47 -0.49; O 1.28 -0.57 -2.40; O -2.19 -0.80 1.74; Hf -2.02 1.28 1.79; O -2.22 1.75 -2.00; O -3.33 1.01 0.30; O 3.36 0.97 0.27; Hf -1.71 -2.78 -1.36; Hf 3.21 0.19 -1.61; O 3.07 -1.90 -0.83; Hf 1.49 -2.72 -2.07; O -1.84 -3.14 0.83; O 1.51 3.39 0.86; Hf -3.53 0.19 -1.58; O -0.04 2.89 -2.63; O 1.17 -3.18 2.08; O 2.68 1.33 2.68; O -0.48 0.57 -3.98; Hf 3.07 -2.36 1.32; O -0.45 -2.85 -2.97; O -0.53 -2.00 3.64; O -3.67 -1.94 -0.81; Hf 1.53 3.76 -1.34; Hf -3.62 -2.13 1.35; Hf -0.44 4.23 1.31; Hf -0.33 0.01 4.46; O -1.85 1.44 3.97; O -2.32 3.42 2.13; O 1.64 -0.87 4.33; Hf -2.00 3.80 -2.05; O -0.38 4.66 -0.87; Hf 1.52 -0.32 -4.53; O -3.29 -0.18 -3.65; O 4.53 -0.88 1.70; O -0.12 3.68 3.29; O 3.45 -0.24 -3.66; O -4.05 1.36 2.72; Hf 4.69 1.16 1.74; O 0.96 1.56 4.86; O 1.72 -2.51 -4.24; O 1.69 1.72 -4.65; O 4.48 1.76 -2.09; O -3.29 4.07 -0.50; O -5.16 -0.80 0.97; Hf 1.43 -2.91 4.20; O 3.44 4.02 -0.51; O 1.30 -4.76 -2.04; O -1.64 -4.96 -1.15; O 2.92 -4.49 0.53; O 5.16 -0.67 -1.46; Hf -0.26 2.62 -4.76; O -3.31 -2.85 3.27; Hf 2.90 0.70 4.62; O 2.74 3.74 -2.98; O 0.17 -5.50 0.31; O 3.40 -2.89 3.29; O -3.26 -3.63 -2.64; Hf -5.29 1.26 1.12; O -5.25 1.55 -1.08; Hf -2.00 -0.33 -5.21; O 3.48 -3.60 -2.66; O -2.29 -0.75 5.20; Hf 1.48 -5.33 1.80; O -0.01 -1.24 -5.75; Hf 5.04 -2.76 -1.34; O -0.56 -5.21 2.73; Hf -0.24 -3.25 -4.96; Hf -2.07 3.62 4.25; O 4.51 3.36 2.01; O -5.45 -0.57 -2.41; O 1.03 5.66 1.69; O 5.04 -3.13 0.86; O -2.18 -2.36 -5.10; Hf -2.04 -2.92 4.88; Hf -3.81 0.69 4.66; O -1.78 4.02 -4.22; O -3.96 3.65 -2.96; Hf 1.18 3.59 4.88; O -2.23 1.86 -5.53; Hf -5.25 -2.73 -2.07; O 6.15 1.51 0.21; O 2.72 4.47 3.62; O 4.88 1.42 3.93; O -0.12 -0.46 6.47; Hf 0.00 -6.32 -1.57; O -0.07 -3.81 5.43; Hf 2.98 3.28 -4.96; O -5.07 -0.88 4.26; O 1.67 -5.11 3.96; O 1.03 4.16 -5.13; Hf 6.41 0.90 -1.83; O 2.80 -0.43 -6.13; O -0.76 3.53 5.81; O 3.16 2.71 5.43; O 4.43 -0.74 5.20; O -1.53 -4.82 -4.67; Hf 6.49 -1.70 1.52; Hf -5.20 -0.32 -4.54; Hf 3.25 -3.89 -4.80; Hf -3.74 3.27 -4.96; O -5.01 -2.51 -4.24; Hf 4.74 -0.32 -5.22; O 6.64 0.36 2.38; O -3.59 2.71 5.45; O 2.73 -3.00 5.79; Hf -3.48 -3.92 -4.78; O -5.05 1.72 -4.68; O -0.05 2.18 -6.78; O -6.83 0.32 2.34; Hf 4.68 3.58 4.19; O 4.55 -2.36 -5.13; O -3.92 -0.45 -6.13; Hf -6.97 -1.75 1.49; Hf -7.03 0.89 -1.95; O 1.28 -4.66 -5.54; O 2.69 0.39 6.84; Hf 4.67 -2.93 4.89; O 4.49 1.86 -5.54; O 6.25 0.59 -4.01; O 6.19 -2.01 3.67; O -1.75 -0.10 -7.37; O -4.00 -2.99 5.78; Hf -2.06 -0.53 7.35; O -5.77 1.55 4.87; O -1.82 -2.71 7.04; Hf 6.40 0.03 4.47; O 0.94 5.77 5.19; O -1.87 1.52 7.45; O -4.04 0.39 6.84; O -0.47 -3.53 -7.17; Hf -0.24 -1.51 -7.92; O 1.41 3.81 7.05; Hf 1.18 -0.53 8.04; Hf -1.99 2.09 -7.67; O 2.75 3.00 -7.16; O -7.21 0.59 -4.00; O 1.05 0.04 -8.26; Hf -7.04 0.00 4.45; O -8.22 -0.60 -1.30; Hf 8.18 1.23 1.09; O 1.70 -2.40 -7.81; O 7.99 -0.57 -2.39; Hf -0.57 3.06 7.78; O 8.32 -0.83 0.98; O 0.98 -2.58 7.96; Hf 2.91 2.40 7.60; O 0.94 1.65 8.35; O -0.71 6.09 -6.11; Hf -0.31 -4.13 7.61; O -3.28 -4.33 -6.79; Hf 3.00 -0.85 -8.11; Hf 1.24 2.08 -8.36; Hf 4.66 -0.52 7.34; O -3.97 3.00 -7.16; Hf -3.82 2.41 7.62; O 4.98 -0.10 -7.37; O 6.73 -1.24 -5.74; O -6.74 -1.23 -5.75; Hf -3.73 -0.85 -8.12; O -0.77 -0.59 8.94; Hf 1.51 -4.44 -7.68; Hf 2.93 -3.47 7.77; O 4.90 -2.71 7.05; O -1.80 4.12 -7.81; O 4.87 1.51 7.43; O 1.64 -5.02 7.44; O -2.22 -2.25 -8.68; O 7.69 1.57 4.88; O 3.16 -1.46 8.57; O -2.52 3.95 7.97; Hf 4.74 2.09 -7.68; O 6.61 -0.47 6.47; O -3.57 -1.45 8.56; Hf 8.24 -0.32 -4.50; O -6.83 -0.48 6.45; O 8.37 -0.87 4.31; O -0.69 1.99 -9.26; O 3.23 1.16 -8.89; Hf 1.17 5.99 7.34; O -5.03 -2.40 -7.82; O -3.49 1.16 -8.90; Hf -1.98 -4.45 -8.36; O 1.01 4.27 -8.68; Hf -5.55 -0.54 8.04; O 4.21 3.95 7.96; O -6.78 2.19 -6.80; Hf -0.51 5.68 -8.11; O -0.34 5.07 8.56; O -5.68 0.04 -8.26; O 4.51 -2.26 -8.68; O -0.05 -1.93 -9.94; Hf -8.74 -0.34 -5.22; Hf -5.48 2.08 -8.37; O 3.11 1.92 9.60; O -5.79 1.65 8.35; O 1.41 -0.32 10.20; Hf 6.49 -1.51 -7.92; O -0.81 2.75 9.97; Hf 6.16 3.06 7.77; O 0.01 -5.37 -8.90; O -3.62 1.92 9.61; O -9.99 -0.23 -3.61; O -0.11 -4.60 9.60; Hf -6.98 -1.51 -7.93; O 2.81 -4.54 -9.27; Hf 9.64 0.69 4.66; Hf 1.17 1.86 10.51; O 2.77 -1.14 -10.32; O 5.95 -0.59 8.94; O 1.49 2.31 -10.51; Hf -0.56 -1.08 10.92; O 2.70 -3.78 9.97; O -1.84 -2.63 10.53; O -3.92 -4.54 -9.26; O -1.78 0.00 -10.91; O -3.96 -1.14 -10.32; Hf -1.97 -2.03 -10.83; O -8.48 -0.10 -7.37; Hf 2.93 -1.76 10.73; Hf 7.90 -0.54 8.04; O 1.39 3.90 10.53; O 7.78 0.04 -8.25; Hf -0.49 1.53 -11.25; O -2.53 -0.20 11.11; O 7.67 1.65 8.35; O -1.74 -4.22 -10.52; O -5.32 -0.32 10.20; Hf 3.00 0.89 -11.08; Hf -3.80 -1.76 10.73; Hf -2.32 1.85 11.17; O 9.42 0.38 6.84; O -0.74 5.39 -10.32; O -7.50 -0.60 8.94; Hf -3.73 0.89 -11.08; O 0.96 -2.49 11.44; Hf -0.57 4.77 10.73; Hf 1.23 -2.04 -11.52; Hf 1.25 4.50 -10.82; O -0.35 0.95 11.75; O 1.05 0.15 -11.81; O 4.20 -0.20 11.11; O 4.89 -2.63 10.53; O 5.92 2.75 9.96; O -2.43 2.45 -11.40; O -5.24 2.31 -10.52; O 4.95 0.00 -10.91; Hf 4.76 -2.03 -10.82; Hf -5.56 1.86 10.51; O 6.68 -1.92 -9.93; Hf 4.41 1.85 11.16; O 1.07 -4.08 -11.41; Hf 1.18 -4.68 11.17; O -6.78 -1.92 -9.94; O -2.55 4.04 11.44; O 4.29 2.45 -11.40; Hf -0.22 -5.64 -11.08; Hf 2.67 5.45 10.92; O 2.45 1.80 12.12; Hf -2.28 4.49 -11.52; O -0.26 3.57 -12.05; Hf 6.17 -1.08 10.92; O -0.71 -2.12 -12.44; O 0.70 6.33 11.11; O 3.24 -2.95 -12.05; O 4.18 4.03 11.44; Hf -3.71 -4.99 -11.25; O -3.49 -2.95 -12.05; Hf -5.50 -2.04 -11.52; O -4.29 1.80 12.13; O 8.14 -0.32 10.20; O -5.68 0.15 -11.81; O -0.77 -1.40 13.06; Hf 7.90 1.86 10.51; O 3.18 -2.43 12.67; O -0.33 4.10 12.67; O -3.55 -2.43 12.67; O 6.38 0.95 11.74; Hf -7.21 1.53 -11.25; O -0.70 1.25 -13.40; O 3.25 0.44 -13.08; O -3.48 0.44 -13.08; O -2.08 2.06 13.30; O -7.08 0.95 11.75; O 1.35 -0.22 13.69; Hf 1.14 -2.29 13.60; O -8.51 0.00 -10.91; O 1.50 -1.80 -13.65; Hf -0.64 0.64 13.88; O 6.02 -2.12 -12.44; Hf 1.28 0.36 -13.98; O 1.42 -4.47 13.30; O 7.78 0.15 -11.81; O 4.65 2.06 13.30; O 2.45 5.13 13.06; O 1.50 2.40 -14.00; Hf 2.78 1.23 14.09; O 5.96 -1.40 13.06; O 0.02 -6.09 -13.08; Hf -2.36 4.24 13.60; Hf -0.42 3.27 -14.09; O -2.01 4.73 -13.65; O -2.48 -0.26 14.41; Hf -2.32 -2.33 14.26; O -7.44 -2.12 -12.44; Hf -3.95 1.23 14.10; O -1.72 -4.13 -14.00; O -5.38 -0.22 13.69; O 0.83 2.04 14.55; Hf -0.43 -2.57 -14.49; O -5.23 -1.80 -13.65; Hf 3.08 -3.26 -14.09; Hf -2.27 0.40 -14.71; Hf 0.90 4.20 14.26; Hf 4.36 4.24 13.60; Hf -3.64 -3.26 -14.09; O -3.92 -5.28 -13.40; Hf -5.44 0.36 -13.98; O 4.25 -0.26 14.41; O -2.44 -1.76 -14.76; Hf 4.40 -2.33 14.26; O -5.23 2.40 -14.00; Hf 6.08 0.64 13.88; O -0.30 -3.14 14.86; O -0.33 -0.48 -15.19; O 9.17 1.80 12.12; O -2.19 2.61 -14.96; O -7.43 1.25 -13.40; Hf 4.46 0.40 -14.71; Hf -1.94 -6.17 -13.98; O 2.46 -2.13 15.09; O 4.29 -1.76 -14.76; O 2.93 3.39 14.86; O 1.31 -3.92 -14.96; Hf -3.94 3.96 -14.49; O -3.80 3.39 14.86; Hf -7.37 0.64 13.88; O 0.75 6.27 14.41; O -1.05 4.40 15.09; O 2.55 0.15 -15.55; O -4.27 -2.13 15.09; O -5.90 2.04 14.55; O 8.08 -0.22 13.69; O -4.17 0.15 -15.55; Hf -7.16 -2.57 -14.49; O -5.42 -3.92 -14.96; O 6.40 -0.48 -15.19; O 7.55 2.04 14.55; O -7.06 -0.48 -15.19; O -0.67 -6.38 -15.55; Hf 9.51 1.23 14.10; Hf -8.99 0.40 -14.71; O -9.17 -1.76 -14.76"}, "notes_on_the_results": {"doubts": ["The cell's two grains differ in potential. The zero is in the one at smaller z, and against the other every segregation energy would change by about -0.1 eV."]}, "run_times": ["relaxations with the learned potential PET-MAD, which propose the guest's sites, 2 runs (240 to 360 atoms): 890 to 2,920 s each on 16 vCPUs (AMD EPYC).", "r²SCAN relaxation, 23 runs (240 to 241 atoms): 183 to 1,394 s each on 16 vCPUs (AMD EPYC, AMD EPYC 9755, Intel Xeon, Intel Xeon 6975P-C).", "r²SCAN single point, with a search for lower electronic states, in the DFT code, 2 runs (240 to 360 atoms): 31 to 58 s each on one H200.", "drawing starts for a learned potential, 2 runs (240 to 360 atoms): 8 to 44 s each on 4 vCPUs (AMD EPYC).", "relaxations with a learned potential, and not DFT, 2 runs (241 to 361 atoms): 23 to 107 s each on one shared H100.", "r²SCAN relaxation, 32 runs (241 to 361 atoms): 15 to 97 s each on one H100.", "r²SCAN single point, with a search for lower electronic states, in the DFT code, 6 runs (241 to 361 atoms): 31 to 74 s each on one H100.", "r²SCAN relaxation, 24 runs (360 to 361 atoms): 342 to 3,334 s each on 32 vCPUs (AMD EPYC, AMD EPYC 9755, Intel Xeon, Intel Xeon 6975P-C).", "r²SCAN single point, with a search for lower electronic states, in the DFT code, 4 runs (361 atoms): 1,144 to 2,602 s each on 32 vCPUs (AMD EPYC, AMD EPYC 9755, Intel Xeon).", "r²SCAN band edges of the perfect crystal (12 atoms): 5 s on 16 vCPUs (AMD EPYC).", "HSE06 stresses of the perfect crystal, for its lattice, in the DFT code (12 atoms): 42 s on 16 vCPUs (AMD EPYC).", "HSE06 single point, with a search for lower electronic states, in the DFT code, 3 runs (360 to 361 atoms): 204 to 215 s each on one H100.", "HSE06 band edges of the perfect crystal (12 atoms): 14 s on 16 vCPUs (AMD EPYC).", "r²SCAN electronic permittivity of the perfect crystal (12 atoms): 29 s on 16 vCPUs (AMD EPYC).", "DD-PBE0 stresses of the perfect crystal, for its lattice, in the DFT code (12 atoms): 34 s on 16 vCPUs (AMD EPYC).", "DD-PBE0 single point, with a search for lower electronic states, in the DFT code, 2 runs (361 atoms): 231 to 241 s each on one H100.", "DD-PBE0 single point, with a search for lower electronic states, in the DFT code (360 atoms): 213 s on one H200.", "DD-PBE0 band edges of the perfect crystal (12 atoms): 16 s on 16 vCPUs (AMD EPYC).", "PBEsol stresses of the perfect crystal, for its lattice, in the DFT code (12 atoms): 10 s on 16 vCPUs (AMD EPYC).", "PBEsol single point, with a search for lower electronic states, in the DFT code, 2 runs (361 atoms): 31 to 36 s each on one H100.", "PBEsol single point, with a search for lower electronic states, in the DFT code (360 atoms): 30 s on one H200.", "PBEsol band edges of the perfect crystal (12 atoms): 4 s on 16 vCPUs (AMD EPYC)."]}